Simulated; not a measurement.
{"material": "F-43m BP(110) on F-43m AlSb(110)", "family": "junctions of semiconductors and insulators", "design": {"substrate": "AlSb", "film": "BP", "fit": 1}, "method": "One abrupt interface between two stoichiometric slabs in vacuum, at 0 K, with the film strained to the substrate. Indices are on the axes of each space group's standard setting. Each crystal was relaxed beforehand in r²SCAN+rVV10 in VASP. The learned potential PET-MAD ranked its faces and endings, and with D3 chose the arrangement, and but for magnetic metals and some other magnets set the film's thinning and inner displacements and each slab's far face, which DFT holds as they are. r²SCAN+rVV10 in our DFT code (PAW, 480 eV, dipole correction) relaxed up to 6 Å on each side of the interface, and the same atoms of each slab alone, for up to three pairs of endings. The values are those of the pair with the highest work of separation less the cost of its two cuts, which is the potential's less what the bare slabs gain in DFT. Band edges are those of the unstrained bulk crystals in HSE06, plus any spin–orbit shift from r²SCAN in VASP, lined up by the atoms' potentials in each slab's middle, and followed to the interface along any field there.", "check_against_measurements": {"summary": "The valence offsets were compared with published measurements on 103 pairs, whatever face was measured, and the conduction offsets on 40, many of them derived from measured gaps. They were 0.91 and 0.93 eV off (root mean square). Half of the valence offsets were within 0.38 eV, but 19 missed by over 1 eV, and the worst by 3.9 eV. Sorted afterwards, those with a face that is said to be made neutral by a partly filled plane, or with a warning of a field, did no better than predicting no change, and those with a gap of over 6 eV were about 1.2 eV off. The work and the dipole are unchecked. About a fifth of the library was added after this comparison: most of its magnets, ordered alloys and semimetals, every crystal of over 24 atoms, and those with Pr, Nd or a noble gas.", "properties": {"valence offset": {"bar": "missed, with a mean error in a change of 0.92 eV, against a bar of 0.35 and 1.76 for predicting no change", "least_change_taken_as_resolved": "0.95 eV"}, "conduction offset": {"bar": "missed, with a mean error in a change of 0.70 eV, against a bar of 0.35 and 1.42 for predicting no change", "least_change_taken_as_resolved": "0.95 eV"}}}, "known_limit": "Our DFT code often warns that a k-mesh, which is shifted off Γ, lacks the crystal's symmetry. For 107 bulk crystals with that warning, the HSE06 gaps were within 0.1 eV of VASP's. Its effect on the slabs is untested.", "warnings": ["Nothing tests how far the two crystals would react in time, or whether this interface could be grown. Other faces, endings or oxygen contents can give very different values."], "caution": "Some of these results are doubtful; see the notes after them.", "substrate": {"formula": "AlSb", "space_group": "F-43m", "lattice_lengths_A": [6.165, 6.165, 6.165], "face": "(110)", "cells_in_the_ending": 1, "outer_planes_before_relaxing": "AlSb, AlSb at 2.2 Å", "on_the_relaxed_bare_face": "each element's outermost atom lies at a depth of 0.0 Å for Sb and 0.8 Å for Al", "hse06_gap_eV": 1.55, "r2scan_rvv10_gap_without_spin_orbit_coupling_eV": 1.45, "spin_orbit_coupling_included": true, "bare_ionisation_energy_eV": 5.07, "bare_electron_affinity_eV": 3.52}, "film": {"formula": "BP", "space_group": "F-43m", "lattice_lengths_A": [4.527, 4.527, 4.527], "face": "(110)", "cells_in_the_ending": 1, "outer_planes_before_relaxing": "BP, BP at 1.6 Å", "on_the_relaxed_bare_face": "each element's outermost atom lies at a depth of 0.0 Å for P and 0.5 Å for B", "note": "The lattice lengths are the unstrained crystal's, and the bare levels the strained film's.", "hse06_gap_eV": 1.95, "r2scan_rvv10_gap_without_spin_orbit_coupling_eV": 1.38, "spin_orbit_coupling_included": false, "bare_ionisation_energy_eV": 5.78, "bare_electron_affinity_eV": 3.83}, "fit": "2 cells of BP(110) on 1 of AlSb(110), with [001] along [1-10], in 26.9 Å² and 78 atoms; the film is strained by −3.7% and −3.7% in the plane and +1.4% along its normal", "values": {"valence_offset_eV": 0.3, "conduction_offset_eV": 0.7, "work_of_separation_J_per_m2": 1.45, "shortest_distance_across_A": 2.24, "interface_dipole_eV": 1.01, "alignment": "staggered (type II), with the lower conduction edge in AlSb and the higher valence edge in BP"}, "standard_errors": {}, "definitions": {"valence_offset_eV": "The film's valence edge less the substrate's.", "conduction_offset_eV": "The film's conduction edge less the substrate's.", "work_of_separation_J_per_m2": "The energy to part the interface into two relaxed slabs, with the film still strained.", "shortest_distance_across_A": "The shortest distance between an atom of the substrate and one of the film.", "interface_dipole_eV": "How far joining raises the film's levels against the substrate's, from where a common vacuum level puts them."}, "search": ["the learned potential PET-MAD, with D3's dispersion, relaxed 32 placings, and has a work of separation of 1.48 J/m² for this one", "AlSb ends, before relaxing and in one cell of its face, in AlSb, AlSb at 2.2 Å", "BP ends, before relaxing and in one cell of its face, in BP, BP at 1.6 Å"], "other_endings": [], "bonding": "shortest distance across 2.24 Å (B–Al, the film's atom first); contacts within 1.17 times their covalent radii and 0.7 Å of both atoms' shortest: B–Al 3.7 per nm² at 2.24 Å, B–Sb 3.7 per nm² at 2.29 Å, P–Al 3.7 per nm² at 2.38 Å, P–Sb 3.7 per nm² at 2.77 Å", "structure": {"cell_A": [[4.359, 0.0, 0.0], [0.0, 6.165, 0.0], [0.0, 0.0, 60.48]], "symbols": "Al Sb Al Sb Al Sb Al Sb Al Sb Al Sb Al Sb Al Sb Al Sb Al Sb Al Sb B P B P B P B P B P B P B P B P B P B P B P B P B P B P B P B P B P B P B P B P B P B P B P B P B P B P B P B P", "substrate_atoms": 22, "positions_from_the_learned_potential_A": [[4.35, 0.49, 8.59], [2.18, 1.73, 7.78], [2.18, 3.06, 10.11], [0.0, 4.61, 10.24], [4.36, 0.02, 12.4], [2.18, 1.57, 12.36], [2.18, 3.08, 14.56], [0.0, 4.62, 14.56], [0.0, 0.0, 16.74], [2.18, 1.54, 16.74], [2.18, 3.08, 18.92], [0.0, 4.62, 18.92], [0.0, 0.0, 21.1], [2.18, 1.54, 21.1], [2.18, 3.08, 23.28], [0.0, 4.62, 23.28], [4.34, 0.0, 25.45], [2.16, 1.51, 25.43], [2.23, 3.13, 27.52], [0.05, 4.63, 27.61], [3.18, 5.27, 29.9], [2.98, 1.75, 29.67], [3.51, 2.86, 52.19], [2.57, 1.32, 52.7], [1.61, 1.32, 50.91], [0.5, 2.86, 50.87], [3.79, 2.85, 49.24], [2.67, 1.31, 49.26], [1.61, 1.31, 47.63], [0.5, 2.86, 47.63], [3.79, 2.86, 46.01], [2.68, 1.31, 46.01], [1.61, 1.31, 44.38], [0.5, 2.86, 44.38], [3.79, 2.86, 42.76], [2.68, 1.31, 42.76], [1.61, 1.31, 41.14], [0.5, 2.86, 41.14], [3.79, 2.86, 39.52], [2.68, 1.31, 39.52], [1.61, 1.31, 37.89], [0.5, 2.86, 37.89], [3.79, 2.86, 36.27], [2.68, 1.32, 36.28], [1.61, 1.32, 34.66], [0.5, 2.86, 34.65], [3.79, 2.87, 33.03], [2.68, 1.32, 33.04], [1.59, 1.34, 31.43], [0.48, 2.86, 31.38], [3.51, 5.94, 52.19], [2.57, 4.4, 52.7], [1.61, 4.4, 50.91], [0.5, 5.94, 50.87], [3.79, 5.94, 49.24], [2.67, 4.39, 49.26], [1.61, 4.4, 47.63], [0.5, 5.94, 47.63], [3.79, 5.94, 46.01], [2.68, 4.4, 46.01], [1.61, 4.4, 44.38], [0.5, 5.94, 44.38], [3.79, 5.94, 42.76], [2.68, 4.4, 42.76], [1.61, 4.4, 41.14], [0.5, 5.94, 41.14], [3.79, 5.94, 39.52], [2.68, 4.4, 39.52], [1.61, 4.4, 37.89], [0.5, 5.94, 37.89], [3.79, 5.94, 36.28], [2.68, 4.4, 36.27], [1.61, 4.4, 34.65], [0.49, 5.94, 34.66], [3.8, 5.93, 33.05], [2.66, 4.39, 33.01], [1.67, 4.43, 31.33], [0.51, 5.92, 31.43]], "relaxed_positions_A": [[4.35, 0.49, 8.59], [2.18, 1.73, 7.78], [2.18, 3.06, 10.11], [0.0, 4.61, 10.24], [4.36, 0.02, 12.4], [2.18, 1.57, 12.36], [2.18, 3.08, 14.56], [0.0, 4.62, 14.56], [0.0, 0.0, 16.74], [2.18, 1.54, 16.74], [2.18, 3.08, 18.92], [0.0, 4.62, 18.92], [0.0, 0.0, 21.1], [2.18, 1.54, 21.1], [2.18, 3.08, 23.28], [0.0, 4.62, 23.28], [4.34, 0.0, 25.45], [2.16, 1.51, 25.43], [2.22, 3.13, 27.52], [0.04, 4.63, 27.61], [3.18, 5.27, 29.92], [3.0, 1.74, 29.66], [3.51, 2.86, 52.2], [2.57, 1.32, 52.71], [1.61, 1.32, 50.92], [0.5, 2.86, 50.88], [3.79, 2.86, 49.25], [2.67, 1.32, 49.27], [1.61, 1.32, 47.64], [0.49, 2.86, 47.64], [3.79, 2.86, 46.02], [2.67, 1.32, 46.02], [1.61, 1.32, 44.4], [0.49, 2.86, 44.4], [3.79, 2.86, 42.77], [2.67, 1.32, 42.77], [1.61, 1.32, 41.15], [0.49, 2.86, 41.15], [3.79, 2.86, 39.53], [2.67, 1.32, 39.53], [1.61, 1.32, 37.91], [0.49, 2.86, 37.9], [3.79, 2.86, 36.28], [2.68, 1.32, 36.29], [1.61, 1.32, 34.66], [0.5, 2.86, 34.66], [3.8, 2.87, 33.03], [2.68, 1.33, 33.04], [1.59, 1.35, 31.43], [0.48, 2.86, 31.38], [3.51, 5.94, 52.2], [2.57, 4.4, 52.71], [1.61, 4.4, 50.92], [0.5, 5.94, 50.88], [3.79, 5.94, 49.25], [2.67, 4.4, 49.27], [1.61, 4.4, 47.64], [0.49, 5.94, 47.64], [3.79, 5.94, 46.02], [2.67, 4.4, 46.02], [1.61, 4.4, 44.4], [0.49, 5.94, 44.4], [3.79, 5.94, 42.77], [2.67, 4.4, 42.77], [1.61, 4.4, 41.15], [0.49, 5.94, 41.15], [3.79, 5.94, 39.53], [2.67, 4.4, 39.53], [1.61, 4.4, 37.91], [0.49, 5.94, 37.9], [3.79, 5.94, 36.29], [2.68, 4.4, 36.28], [1.61, 4.4, 34.66], [0.49, 5.94, 34.67], [3.79, 5.94, 33.05], [2.66, 4.39, 33.02], [1.67, 4.43, 31.33], [0.52, 5.93, 31.44]], "largest_force_eV_per_A": 0.012}, "notes_on_the_results": {"warnings": ["Alone, the slab of BP has states deep in its gap, as a face that isn't fully reconstructed does. Its bare levels, the dipole and the work may therefore be far from a real surface's, and so may the line-up where the crystals hardly bond.", "The joined cell has rearranged, moving an atom of Al in AlSb by 1.5 Å, and another search could end elsewhere."]}, "run_times": ["structure search with the learned potential PET-MAD and D3 (78 atoms): 256 s on 16 vCPUs (AMD EPYC).", "r²SCAN+rVV10 potentials and edges of a bulk crystal in our DFT code, 2 runs (2 atoms): 6 to 8 s each on 16 vCPUs (AMD EPYC, Intel Xeon).", "HSE06 band edges of a bulk crystal in our DFT code, 2 runs (2 atoms): 7 to 15 s each on 16 vCPUs (AMD EPYC, Intel Xeon).", "r²SCAN+rVV10 relaxation of a slab in our DFT code, 3 runs (22 to 78 atoms): 25 to 155 s each on 16 vCPUs (Intel Xeon).", "r²SCAN+rVV10 single point of a slab in our DFT code, 3 runs (22 to 78 atoms): 18 to 78 s each on 16 vCPUs (Intel Xeon)."]}